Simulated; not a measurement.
{"series": "Wet etching by H₃O⁺ (hydrolysis), with 2 further water molecules: Si–OSiH₃, with OH or OSiH₃ on the centre", "what_changes": "the number of OSiH₃ groups on the centre", "about": "These values are gathered from the members' own records, and the series may have further members that aren't given here. A pair of members is compared in the methods that have both. The methods disagree on it if two put it in opposite orders, each by more than any stated margin, and it's otherwise too close to tell if one is within that margin. Signs are counted likewise. A percentage is null where the mean size is within the margin. Agreement between methods doesn't show that they're right.", "quantities": [{"quantity": "the free-energy barrier at 25 °C, in kJ/mol, as the largest rise from the separate reactants, their complex or an intermediate", "methods_and_checks": ["Each cluster is a free molecule, whose name gives the bond that breaks after a dash, or as atoms 1 and 2 of its SMILES, and one step's rate isn't a film's etch rate. The functionals' values are def2-TZVPD single points by PySCF 2.15.1, in SMD water unless another continuum is named, on B3LYP-D4's structures, which a learned potential proposed, and with B3LYP-D4's vibrations. Any CCSD(T) is Psi4 1.11's DLPNO, with MP2's correction to the basis limit and ωB97M-V's solvation. The separate reactants are the cluster alone, and the etchant with its waters, each at 1 mol/L but for water, which is pure. Every method's barrier is along the path whose top is the lowest found by ωB97M-V, though it may start from a minimum beside that path, and every method's highest free energy is on that same path, which needn't be the lowest by the other methods. These calculations missed their check against measurements. ωB97M-V's barriers are 13 kJ/mol (17%) off on average for molecules in water, and order 49 of 53 clearly different pairs rightly, but its differences are about as far off as the measured ones are large. Against films' etch rates it's 27 kJ/mol (30%) off for Si, Ge and their compounds, and 44 (54%) too low for metals' oxides. It orders only 24 of 35 clear pairs of films rightly, and wrongly makes nitride faster than silica in dilute HF, and Ge slower than Si in H₂O₂.", "H₃O⁺ has to stay beside the bond, and one of its own few waters attacks, so its barrier is probably higher than in a bath. ", "Water's own path also runs in such a bath, so a barrier above water's doesn't mean that this etchant slows the step."], "members": [{"member": "Si(OH)₃–OSiH₃", "note": "Associative.", "PBE0-D3(BJ)": 82.0, "r²SCAN-D4": 79.3, "LC-ωPBE-D3(BJ)": 82.0, "CCSD(T)": 85.8, "ωB97M-V in C-PCM": 75.4}, {"member": "Si(OSiH₃)(OH)₂–OSiH₃", "note": "Associative.", "PBE0-D3(BJ)": 86.5, "r²SCAN-D4": 85.3, "LC-ωPBE-D3(BJ)": 85.8, "CCSD(T)": 87.9, "ωB97M-V in C-PCM": 81.6}]}, {"quantity": "the path's highest free energy above the separate reactants at 25 °C, in kJ/mol", "methods_and_checks": ["Each cluster is a free molecule, whose name gives the bond that breaks after a dash, or as atoms 1 and 2 of its SMILES, and one step's rate isn't a film's etch rate. The functionals' values are def2-TZVPD single points by PySCF 2.15.1, in SMD water unless another continuum is named, on B3LYP-D4's structures, which a learned potential proposed, and with B3LYP-D4's vibrations. Any CCSD(T) is Psi4 1.11's DLPNO, with MP2's correction to the basis limit and ωB97M-V's solvation. The separate reactants are the cluster alone, and the etchant with its waters, each at 1 mol/L but for water, which is pure. Every method's barrier is along the path whose top is the lowest found by ωB97M-V, though it may start from a minimum beside that path, and every method's highest free energy is on that same path, which needn't be the lowest by the other methods. These calculations missed their check against measurements. ωB97M-V's barriers are 13 kJ/mol (17%) off on average for molecules in water, and order 49 of 53 clearly different pairs rightly, but its differences are about as far off as the measured ones are large. Against films' etch rates it's 27 kJ/mol (30%) off for Si, Ge and their compounds, and 44 (54%) too low for metals' oxides. It orders only 24 of 35 clear pairs of films rightly, and wrongly makes nitride faster than silica in dilute HF, and Ge slower than Si in H₂O₂.", "H₃O⁺ has to stay beside the bond, and one of its own few waters attacks, so its barrier is probably higher than in a bath. ", "Water's own path also runs in such a bath, so a barrier above water's doesn't mean that this etchant slows the step."], "members": [{"member": "Si(OH)₃–OSiH₃", "PBE0-D3(BJ)": 82.0, "r²SCAN-D4": 79.3, "LC-ωPBE-D3(BJ)": 82.0, "CCSD(T)": 85.8, "ωB97M-V in C-PCM": 75.4}, {"member": "Si(OSiH₃)(OH)₂–OSiH₃", "PBE0-D3(BJ)": 86.5, "r²SCAN-D4": 85.3, "LC-ωPBE-D3(BJ)": 85.8, "CCSD(T)": 87.9, "ωB97M-V in C-PCM": 81.6}]}]}